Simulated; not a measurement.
{"property": "nucleation of a metal on a surface: a small cluster, flat against heaped", "metal": "Ir", "atoms": 4, "substrate": "Si(111), with one CH₃ on each top Si atom", "series": ["Ir clusters on Si(111), with one CH₃ on each top Si atom, by the number of atoms", "Clusters of 4 atoms on Si(111), with one CH₃ on each top Si atom, by the metal", "Clusters of 4 Ir atoms, by the substrate"], "slab": "The slab was cut from the bulk crystal, with 3 bilayers and an H-capped back. The lowest bilayer and its H are held. Its cell has 99 atoms. A cluster on top may be only metastable, and bindings can't be compared between metals here.", "method": "Plane-wave PAW DFT, with a dipole correction, a 2×2 k-mesh and 0.03 eV of Gaussian smearing, from which the energies are extrapolated to none. r²SCAN+rVV10 (cutoff 570 eV) chose the structures. PBEsol (510 eV) and rev-vdW-DF2 (510 eV) relaxed those again wherever they give a value, with no wider search. All are on r²SCAN+rVV10's lattice. HSE06+D3(BJ) (510 eV) gives single points on r²SCAN+rVV10's structures. In the DFT code each final energy had a search for lower electronic states with collinear spins, which doesn't try every magnetic order. There is no spin–orbit, zero-point or thermal term, and no vibrations were calculated. The free atom is in each method's lowest state, which needn't be the real atom's.", "search": "The learned potentials PET-MAD-S v1.6.0 and PET-OMat-S v1.0.0 (with D3) and a third one relaxed 522 random, grown and altered starts, some of them as deep as the lone adatom, and any that split or came within 4.3 Å of its periodic image was dropped. r²SCAN+rVV10 at 450 eV on a 1×1 k-mesh shifted off Γ began to relax 29 of their low structures, and went on with 14, of which 7 had the full settings. A potential also chose some of the relaxations' steps, but every structure here ends on DFT's own forces (at most 0.06 eV/Å, or 0.08 in the other relaxed methods). The lone adatom was relaxed from a structure that another search had found.", "definitions": "A cluster is heaped if an atom sits on top of others, or stands over 1.2 Å above one and clearly further from the slab, so an upright one counts. Any other is called flat, and can be tilted, puckered or even three-dimensional. Either may be a saddle. One under which a bond of the slab has parted counts apart, as reacted. Reactions, alloying and defects weren't searched for. But for their difference, the energies are of the lower of flat and heaped, and a positive binding is a gain.", "known_errors": "This method missed our own marks against measurements. In r²SCAN+rVV10, dimers' binding on metals had a median error of 47% (0.09 eV; always guessing the measured median gives 34%), too strong in 6 of 14, with the right sign in 10 of 11 changes over 0.1 eV. Lone atoms' binding, nearly all on metals, had a median error of 26% (0.53 eV; always guessing the measured median gives 15%), too strong in 21 of 26, with the right sign in 48 of 62 changes over 0.1 eV. Whether the flat cluster of six is the lower gave the observed wetting in 50 of 59 pairs, and wrongly said 'wets' in 9 and 'does not wet' in 0, while guessing that metals alone are wetted gets 50. No nitride, silica or passivated face was among these. A search of twice the effort from another seed, on 25 random pairs of this sort, ended over 0.1 eV lower for 8 of 129 structures and as much higher for 1 (by at most 1.2 eV, or 11% of that one's binding against free atoms). It found 6 forms that the first hadn't, and missed 3. With a denser mesh (and a metal one layer thicker) or a wider sheet, the binding per atom of 12 clusters of four against free atoms moved by at most 0.09 eV (2%). Heaped less flat moved by at most 0.11 eV (10% of its mean size), but for one case whose new search missed the lowest heap, by 2.0 eV.", "doubts": ["Some of these results are doubtful; see the notes after them."], "energies_eV": {"heaped less flat, for the whole cluster (positive if flat is lower)": {"r²SCAN+rVV10": -0.43, "PBEsol": -1.28, "rev-vdW-DF2": -0.71, "HSE06+D3(BJ)": -0.65}, "binding per atom, against lone adatoms": {"r²SCAN+rVV10": -2.01, "PBEsol": -2.32, "rev-vdW-DF2": -1.74, "HSE06+D3(BJ)": -2.2}, "binding of the last atom, against a lone adatom": {"r²SCAN+rVV10": -0.63, "PBEsol": -0.64, "rev-vdW-DF2": -0.08}, "energy per atom over the bulk metal": {"r²SCAN+rVV10": 3.91, "PBEsol": 3.89, "rev-vdW-DF2": 3.71}, "binding per atom, against free atoms": {"r²SCAN+rVV10": 3.67, "PBEsol": 4.48, "rev-vdW-DF2": 4.0, "HSE06+D3(BJ)": 3.2}}, "agreement_on_the_sign": {"heaped less flat, for the whole cluster (positive if flat is lower)": "all 4 methods agree", "binding per atom, against lone adatoms": "all 4 methods agree"}, "reacted_over_the_lowest_intact_in_r²SCAN+rVV10_eV": -12.85, "structures_in_r²SCAN+rVV10": {"surface_cell_ang": [[11.53, 0.0], [-5.77, 9.99]], "flat": {"shape": "planar", "raised_atoms": 0, "distances_between_neighbours_ang": [2.31, 2.32, 2.32, 2.32, 3.27, 3.28], "each_atom's_nearest_in_the_slab_ang": ["H 3.06, H 3.07, H 3.26", "H 3.08, H 3.16, H 3.29, H 3.51", "H 3.02", "H 3.05"], "heights_over_the_clean_slab's_highest_atom_but_H_ang": [3.2, 3.16, 3.33, 3.37], "largest_move_of_a_slab_atom_but_H_ang": 0.06, "bader_charge_e": -0.16, "atoms'_Hirshfeld_moments_muB": [1.9, 1.9, 1.9, 1.9], "moment_of_the_cell_muB": 7.8, "work_function_eV": 4.88, "binding_within_the_cluster_lifted_off_and_frozen_eV": 13.55, "binding_of_that_frozen_cluster_to_the_slab_eV": 0.71, "distance_to_its_periodic_image_ang": 8.4, "atoms_from_its_middle_ang": ["Ir -0.47 1.57 -0.07", "Ir 1.57 0.47 -0.11", "Ir 0.47 -1.57 0.07", "Ir -1.57 -0.47 0.10"], "nearest_slab_atoms_ang": ["H 0.30 -1.20 -2.92", "H -1.31 -0.51 -2.93", "H -1.60 2.13 -2.86", "H 0.10 0.54 -2.91", "H 2.53 -0.47 -2.87", "H 0.62 2.81 -2.87", "H 2.23 2.12 -2.87"]}, "heaped": {"shape": "planar", "raised_atoms": 2, "distances_between_neighbours_ang": [2.29, 2.29, 2.31, 2.35, 3.26, 3.27], "each_atom's_nearest_in_the_slab_ang": ["H 1.87, C 2.36", "H 1.92, H 2.15, C 2.37", "H 3.94", "H 3.68"], "heights_over_the_clean_slab's_highest_atom_but_H_ang": [2.0, 1.93, 4.05, 3.98], "largest_move_of_a_slab_atom_but_H_ang": 0.23, "bader_charge_e": -0.08, "atoms'_Hirshfeld_moments_muB": [0.3, -0.3, 1.4, 0.6], "moment_of_the_cell_muB": 2.0, "highest_filled_and_lowest_empty_level_on_the_mesh_from_the_vacuum_eV": [-4.63, -3.89], "binding_within_the_cluster_lifted_off_and_frozen_eV": 13.52, "binding_of_that_frozen_cluster_to_the_slab_eV": 1.16, "distance_to_its_periodic_image_ang": 9.2, "atoms_from_its_middle_ang": ["Ir 0.17 1.30 -0.99", "Ir -1.02 -0.73 -1.06", "Ir 1.01 0.71 1.06", "Ir -0.16 -1.28 0.99"], "nearest_slab_atoms_ang": ["H 0.68 1.65 -2.75", "H -1.39 -1.71 -2.67", "H -2.17 -0.01 -2.73", "H -1.13 2.25 -2.66", "C -0.11 2.44 -3.03", "C -2.25 -1.06 -3.05", "H 1.02 -1.31 -2.50", "H 0.23 3.43 -2.71", "H -3.22 -1.43 -2.74", "H 2.37 -0.21 -2.57", "H 2.78 2.06 -2.56", "H 0.19 -3.38 -2.59"]}, "reacted": {"shape": "planar", "distances_between_neighbours_ang": [2.73, 2.76, 2.81], "each_atom's_nearest_in_the_slab_ang": ["Si 2.19, Si 2.35, Si 2.35, Si 2.36", "Si 2.28, Si 2.29, Si 2.31, Si 2.39", "Si 2.31, Si 2.31, Si 2.40, Si 2.42, Si 2.48, Si 2.60", "Si 2.29, Si 2.31, Si 2.38, Si 2.40, Si 2.51"], "heights_over_the_clean_slab's_highest_atom_but_H_ang": [-2.02, -2.19, -1.98, -2.05], "slab_bonds_parted": {"Si–Si": 8}, "largest_move_of_a_slab_atom_but_H_ang": 2.2, "atoms'_Hirshfeld_moments_muB": [0.0, 0.0, 0.0, 0.0], "moment_of_the_cell_muB": 0.0, "highest_filled_and_lowest_empty_level_on_the_mesh_from_the_vacuum_eV": [-3.71, -3.3], "distance_to_its_periodic_image_ang": 7.2, "atoms_from_its_middle_ang": ["Ir 1.91 0.50 0.04", "Ir -0.51 1.81 -0.13", "Ir -2.45 -0.21 0.08", "Ir 1.06 -2.10 0.01"], "nearest_slab_atoms_ang": ["Si 3.68 1.57 0.73", "Si -2.68 2.27 -0.67", "Si 0.93 -0.70 1.82", "Si -0.99 0.64 1.78", "Si -0.34 -0.47 -0.83", "Si -4.50 -1.05 -0.59", "Si 1.56 2.73 -0.61", "Si 3.21 -1.33 -0.66", "Si 1.62 -4.35 -0.62", "Si -1.37 -2.30 0.63", "Si -4.49 1.16 0.38", "H -4.05 0.28 2.64", "Si -2.20 4.45 0.19", "C -4.56 1.18 2.28", "H 0.40 -4.47 2.32", "C -1.92 -2.60 2.44"]}}, "states_in_HSE06+D3(BJ)": {"flat": {"moment_of_the_cell_muB": 7.9, "highest_filled_and_lowest_empty_level_on_the_mesh_from_the_vacuum_eV": [-4.7, -4.64]}, "heaped": {"moment_of_the_cell_muB": 4.0, "highest_filled_and_lowest_empty_level_on_the_mesh_from_the_vacuum_eV": [-4.9, -3.55]}, "clean slab": {"band_edges_from_the_vacuum_on_a_3x3_mesh_through_Gamma_eV": [-4.23, -2.56]}, "D3's_part_of_heaped_less_flat_which_can_jump_with_coordination_eV": -0.09}, "lone_adatom": {"binding_against_the_free_atom_eV": {"r²SCAN+rVV10": 5.69, "PBEsol": 6.8, "rev-vdW-DF2": 5.74, "HSE06+D3(BJ)": 5.41}, "in_r²SCAN+rVV10": {"each_atom's_nearest_in_the_slab_ang": ["Si 2.34, Si 2.35, Si 2.36, Si 2.38, Si 2.39, Si 2.43"], "heights_over_the_clean_slab's_highest_atom_but_H_ang": [-2.41], "largest_move_of_a_slab_atom_but_H_ang": 0.25, "atoms'_Hirshfeld_moments_muB": [0.1], "moment_of_the_cell_muB": 0.5, "work_function_eV": 3.37}}, "free_atom's_unpaired_electrons": {"r²SCAN+rVV10": 3.0, "PBEsol": 3.0, "rev-vdW-DF2": 3.0, "HSE06+D3(BJ)": 3.0}, "bulk_metal_cohesive_energy_eV": {"r²SCAN+rVV10": 7.58, "PBEsol": 8.38, "rev-vdW-DF2": 7.71}, "clean_slab_in_r²SCAN+rVV10": {"band_edges_from_the_vacuum_on_a_3x3_mesh_through_Gamma_eV": [-3.96, -2.72]}, "other_runs": "Those of the lone adatom, the clean slab and the other references are in this pair's record of two atoms, and each smaller cluster's in its own.", "notes_on_the_results": {"doubts": ["The lone adatom lies 2.4 Å below the slab's highest atom but H, and so in the surface or a hollow of it.", "In r²SCAN+rVV10 the lone adatom has sunk into the surface, while 4 of the 4 atoms of the cluster that the energies use lie over 1.5 Å higher. So its bindings against lone adatoms include the cost of bringing those up, and don't say how atoms bind when they meet on top of the surface.", "With 2 Ir, a flat structure that was about 2.3 eV lower on the rough settings didn't keep that form as it was relaxed further. So the heaped one that is left lies high, and the energies that would rest on it are left out.", "With 2, 3 and 4 Ir a reacted structure lies lower in r²SCAN+rVV10, so the intact ones that the energies use are only metastable.", "The program questioned the state or energy of the flat cluster in HSE06+D3(BJ) (gap_may_close)."]}, "run_times": ["relaxations with a learned potential, and not DFT, 5 runs (103 atoms): 1 to 23 s each on one shared H100.", "search for a cluster's structures on the learned potential PET-MAD-S v1.6.0 (103 atoms): 836 s on 8 vCPUs (AMD EPYC).", "search for a cluster's structures on the learned potential PET-OMat-S v1.0.0 (103 atoms): 961 s on 8 vCPUs (AMD EPYC).", "r²SCAN+rVV10 points of a first look at a cluster, in the DFT code, 8 runs (103 atoms): 91 to 507 s each on 8 vCPUs (AMD EPYC, Intel Xeon).", "r²SCAN+rVV10 points of a first look at a cluster (first steps chosen on PET-MAD-S v1.6.0, corrected to them), in the DFT code, 5 runs (103 atoms): 115 to 566 s each on 8 vCPUs (AMD EPYC, Intel Xeon).", "r²SCAN+rVV10 points of a first look at a cluster (first steps chosen on PET-OMat-S v1.0.0, corrected to them), in the DFT code, 9 runs (103 atoms): 188 to 402 s each on 8 vCPUs (AMD EPYC, Intel Xeon).", "r²SCAN+rVV10 points that relax a cluster, in the DFT code, 5 runs (103 atoms): 34 to 479 s each on 8 vCPUs (AMD EPYC, Intel Xeon).", "r²SCAN+rVV10 points that relax a cluster (first steps chosen on PET-MAD-S v1.6.0, corrected to them), in the DFT code, 3 runs (103 atoms): 224 to 491 s each on 8 vCPUs (AMD EPYC).", "r²SCAN+rVV10 points that relax a cluster (first steps chosen on PET-OMat-S v1.0.0, corrected to them), in the DFT code, 3 runs (103 atoms): 292 to 507 s each on 8 vCPUs (AMD EPYC).", "r²SCAN+rVV10 points that relax a cluster, with the search for lower states, in the DFT code, 3 runs (103 atoms): 739 to 1,020 s each on 16 vCPUs (AMD EPYC, Intel Xeon).", "r²SCAN+rVV10 points that relax a cluster, with the search for lower states (first steps chosen on PET-MAD-S v1.6.0, corrected to them), in the DFT code (103 atoms): 719 s on 16 vCPUs (AMD EPYC).", "search for a cluster's structures at the lone adatom's depth, on the learned potential PET-MAD-S v1.6.0, 4 runs (103 atoms): 146 to 339 s each on 16 vCPUs (AMD EPYC, Intel Xeon).", "search for a cluster's structures at the lone adatom's depth, on the learned potential PET-OMat-S v1.0.0, 4 runs (103 atoms): 144 to 299 s each on 16 vCPUs (AMD EPYC, Intel Xeon).", "r²SCAN+rVV10 points that relax a cluster, with the search for lower states (first steps chosen on PET-OMat-S v1.0.0, corrected to them), in the DFT code (103 atoms): 1,314 s on 16 vCPUs (Intel Xeon).", "r²SCAN+rVV10 points of a first look at a cluster (first steps chosen on PET-MAD-S v1.6.0, corrected to them), in the DFT code, 4 runs (103 atoms): 21 to 49 s each on one H100.", "r²SCAN+rVV10 points of a first look at a cluster (first steps chosen on PET-OMat-S v1.0.0, corrected to them), in the DFT code, 3 runs (103 atoms): 19 to 23 s each on one H100.", "r²SCAN+rVV10 points that relax a cluster (first steps chosen on PET-OMat-S v1.0.0, corrected to them), in the DFT code, 2 runs (103 atoms): 33 to 47 s each on one H100.", "r²SCAN+rVV10 points that relax a cluster, with the search for lower states (first steps chosen on PET-OMat-S v1.0.0, corrected to them), in the DFT code (103 atoms): 35 s on one H100.", "r²SCAN+rVV10 points that relax a cluster (first steps chosen on PET-MAD-S v1.6.0, corrected to them), in the DFT code (103 atoms): 33 s on one H100.", "r²SCAN+rVV10 points that relax a cluster, with the search for lower states (first steps chosen on PET-MAD-S v1.6.0, corrected to them), in the DFT code (103 atoms): 42 s on one H100.", "PBEsol points that relax a cluster, with the search for lower states, in the DFT code, 2 runs (103 atoms): 182 to 686 s each on 16 vCPUs (AMD EPYC).", "rev-vdW-DF2 points that relax a cluster, with the search for lower states, in the DFT code, 2 runs (103 atoms): 873 to 922 s each on 16 vCPUs (AMD EPYC, Intel Xeon).", "HSE06+D3(BJ) single point of a cluster on its slab, with the search for lower states, in the DFT code, 2 runs (103 atoms): 136 to 212 s each on one H200.", "r²SCAN+rVV10 single points of a cluster lifted off its slab, with the search for lower states, in the DFT code, 2 runs (4 atoms): 209 to 341 s each on 8 vCPUs (AMD EPYC, Intel Xeon)."]}